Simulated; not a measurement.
{"formula": "NbIr3In2", "space_group": "P4/mmm", "property": "Bader charges", "method": {"name": "r²SCAN, with Bader's analysis of the density", "program": "our DFT code", "known_error": "In our tests on over 100 crystals, our DFT code's and VASP's mean charges of an element differed by 0.01 e in the median, and by about 0.3 e at most, in perchlorates, where our DFT code's match a calculation with all the electrons."}, "notes": ["Sites are numbered by element in the order of the structure's list, and are given only where an element's atoms differ by 0.05 e or more.", "A Bader charge is not an oxidation state: in a salt it's usually smaller, and in an alloy it also counts how the atoms share the space.", "Our own script averages the atoms' charges, and gives any maximum of the density on a bond between two like atoms of a non-metal or metalloid to those atoms.", "Electrons between the atoms, as in an electride, count as an atom's unless the density has a maximum there.", "The values leave out spin–orbit coupling."], "values": {"mean_charges_e": {"Nb": 1.41, "Ir": -1.02, "In": 0.82}, "charges_of_unlike_sites_e": {"Ir1": -0.89, "Ir2": -1.08}, "mean_basin_volumes_Å3": {"Nb": 12.4, "Ir": 19.6, "In": 14.0}}, "structure": {"cell": {"a": 2.986, "c": 11.094}, "sites": [["Nb", "1a", 0, 0, 0], ["Ir", "1d", 0.5, 0.5, 0.5], ["Ir", "2h", 0.5, 0.5, 0.1613], ["In", "2g", 0, 0, 0.3351]], "relaxed_in": "r²SCAN", "starting_structure": "a guess, made by putting other elements into a known structure and scaling its cell"}, "ground_state": {"method": "r²SCAN", "program": "our DFT code", "energy_above_hull_meV_per_atom": 166, "magnetic_order": "none"}, "run_times": {"this_property": ["Our DFT code, r²SCAN single point with Bader charges (6 atoms, 864 k-points): 16 s on 4 vCPUs (AMD EPYC)."]}}